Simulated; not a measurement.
{"formula": "Fr2CO3·3H2O", "space_group": "P2/c", "property": "Bader charges", "method": {"name": "r²SCAN, with Bader's analysis of the density", "program": "our DFT code", "known_error": "In our tests on over 100 crystals, our DFT code's and VASP's mean charges of an element differed by 0.01 e in the median, and by about 0.3 e at most, in perchlorates, where our DFT code's match a calculation with all the electrons."}, "notes": ["A Bader charge is not an oxidation state: in a salt it's usually smaller, and in an alloy it also counts how the atoms share the space.", "Our own script averages the atoms' charges, and gives any maximum of the density on a bond between two like atoms of a non-metal or metalloid to those atoms.", "The values leave out spin–orbit coupling.", "The remaining notes are on the crystal's structure and ground state.", "Nearly all the compounds of Fr from which the hull is built are copies of like elements' compounds, so a missing competing phase is likelier than usual.", "The gap in r²SCAN is typically 20 to 30% too narrow, by our tests."], "values": {"mean_charges_e": {"Fr": 0.92, "H": 0.62, "C": 2.31, "O": -1.31}, "mean_basin_volumes_Å3": {"Fr": 39.5, "H": 1.8, "C": 3.3, "O": 18.0}}, "structure": {"cell": {"a": 6.573, "b": 6.962, "c": 8.908, "beta": 89.98}, "sites": [["Fr", "4g", 0.255, 0.1581, 0.4248], ["H", "4g", 0.2136, 0.4043, 0.1387], ["H", "4g", 0.2295, 0.3463, 0.9691], ["H", "4g", 0.3817, 0.2697, 0.7608], ["C", "2e", 0, 0.6737, 0.25], ["O", "2e", 0, 0.8555, 0.25], ["O", "2f", 0.5, 0.8161, 0.25], ["O", "4g", 0.1666, 0.4223, 0.7763], ["O", "4g", 0.2497, 0.2976, 0.071]], "relaxed_in": "r²SCAN", "starting_structure": "a guess, made by putting other elements into another crystal's structure, with its cell estimated from like compounds, by learned potentials and a fit to DFT's volumes"}, "ground_state": {"method": "r²SCAN", "program": "our DFT code", "energy_above_hull_meV_per_atom": 0, "magnetic_order": "none"}, "run_times": {"this_property": ["Our DFT code, r²SCAN single point with Bader charges (30 atoms, 96 k-points): 30 s on 16 vCPUs (Intel Xeon)."]}}